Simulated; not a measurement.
{"material": "Cmce Ga(100) on P6₃mc BeO(10-10)", "family": "metals on semiconductors and insulators", "design": {"substrate": "BeO", "film": "Ga", "fit": 1}, "method": "One abrupt interface between two stoichiometric slabs in vacuum, at 0 K, with the film strained to the substrate. Indices are on the axes of each space group's standard setting. Each crystal was relaxed beforehand in r²SCAN+rVV10 in VASP. The learned potential PET-MAD ranked its faces and endings, and with D3 chose the arrangement, and but for magnetic metals and some other magnets set the film's thinning and inner displacements and each slab's far face, which DFT holds as they are. r²SCAN+rVV10 in our DFT code (PAW, 480 eV, dipole correction) relaxed up to 6 Å on each side of the interface, and the same atoms of each slab alone, for up to three pairs of endings. The values are those of the pair with the highest work of separation less the cost of its two cuts, which is the potential's less what the bare slabs gain in DFT. Band edges are those of the unstrained bulk crystals in HSE06, plus any spin–orbit shift from r²SCAN in VASP, lined up by the atoms' potentials in each slab's middle, and followed to the interface along any field there.", "check_against_measurements": {"summary": "The barriers were compared with published measurements on 249 pairs, whatever face was measured and with a pair's two barriers related by its measured gap, and were 0.45 eV off for electrons and 0.53 for holes (root mean square), with the largest misses on wide gaps. Their differences between two substrates under one metal beat predicting none, though for electrons only narrowly without the gaps of over 5 eV, but those between two metals on one substrate didn't: they were 0.44 eV off against 0.38, though 70% of those measured at 0.2 eV or more had the right sign. The works were compared with those of 62 pairs, mostly from liquid drops on ceramics or glass and then raised by 28% (the median by which the solid metals' calculated surface energies exceed their liquids' measured surface tensions), and were 0.76 J/m² too high on average, most of all on nitrides, SiC and diamond, and their differences were worse than predicting none (1.04 against 0.54 J/m²). The dipole is unchecked. Where two metals' barriers were calculated to differ by 0.65 eV or more, the measured difference was typically a third of that, so a ranking of metals is the calculation's, and may not hold in real contacts. The 25 electron barriers that were calculated at 0.6 eV or less, with 1.5 eV or more for holes, were 0.5 eV too low on average. About a fifth of the library was added after this comparison: most of its magnets, ordered alloys and semimetals, every crystal of over 24 atoms, and those with Pr, Nd or a noble gas. Eleven electron barriers with those metals, seven of them Cr's, were then 0.77 eV off, or 0.43 without Cr on BN, which was 2.2 eV too low. Three more were stopped unfinished.", "properties": {"electron barrier": {"bar": "missed, with an error in a change of substrate of 0.63 eV, against a bar of 0.40 and 1.31 for predicting no change", "least_change_taken_as_resolved": "0.65 eV"}, "hole barrier": {"bar": "missed, with an error in a change of substrate of 0.80 eV, against a bar of 0.40 and 1.71 for predicting no change", "least_change_taken_as_resolved": "0.8 eV"}}, "failed": {"a barrier's change between two metals on one substrate": "an error of 0.44 eV, against a bar of 0.40 and 0.38 for predicting no change", "work of separation": "an error in a change of 1.04 J/m², against a bar of 0.45 and 0.54 for predicting no change"}}, "known_limit": "Against measurements of liquid metals on crystals with a gap, this method's works of separation did worse than predicting no change. They are those of ideal, clean faces, and can be many times the measured ones, above all on diamond, SiC and nitrides.", "warnings": ["Nothing tests how far the two crystals would react in time, or whether this interface could be grown. Other faces, endings or oxygen contents can give very different values."], "substrate": {"formula": "BeO", "space_group": "P6_3mc", "lattice_lengths_A": [2.689, 2.689, 4.366], "face": "(10-10)", "cells_in_the_ending": 1, "outer_planes_before_relaxing": "BeO, BeO at 0.8 Å, BeO at 2.3 Å", "on_the_relaxed_bare_face": "each element's outermost atom lies at a depth of 0.0 Å for O and 0.2 Å for Be", "hse06_gap_eV": 9.59, "r2scan_rvv10_gap_without_spin_orbit_coupling_eV": 8.51, "spin_orbit_coupling_included": false, "bare_ionisation_energy_eV": 8.48, "bare_electron_affinity_eV": -1.11}, "film": {"formula": "Ga", "space_group": "Cmce", "lattice_lengths_A": [4.465, 7.564, 4.483], "face": "(100)", "cells_in_the_ending": 1, "outer_planes_before_relaxing": "Ga₄, Ga₄ at 2.2 Å", "note": "The lattice lengths are the unstrained crystal's, and the bare levels the strained film's.", "bare_work_function_eV": 4.48}, "fit": "2 cells of Ga(100) on 6 of BeO(10-10), with [011] along [0001], in 70.4 Å² and 216 atoms; the film is strained by +4.8% and −0.9% in the plane and −3.1% along its normal", "values": {"electron_barrier_eV": 4.83, "hole_barrier_eV": 4.77, "work_of_separation_J_per_m2": 0.47, "shortest_distance_across_A": 2.26, "interface_dipole_eV": 0.77}, "standard_errors": {}, "definitions": {"electron_barrier_eV": "The substrate's conduction edge less the Fermi level.", "hole_barrier_eV": "The Fermi level less the substrate's valence edge.", "work_of_separation_J_per_m2": "The energy to part the interface into two relaxed slabs, with the film still strained.", "shortest_distance_across_A": "The shortest distance between an atom of the substrate and one of the film.", "interface_dipole_eV": "How far joining raises the film's levels against the substrate's, from where a common vacuum level puts them."}, "search": ["the learned potential PET-MAD, with D3's dispersion, relaxed 32 placings, and has a work of separation of 0.64 J/m² for this one", "BeO ends, before relaxing and in one cell of its face, in BeO, BeO at 0.8 Å, BeO at 2.3 Å", "Ga ends, before relaxing and in one cell of its face, in Ga₄, Ga₄ at 2.2 Å"], "other_endings": [], "bonding": "shortest distance across 2.26 Å (Ga–O, the film's atom first); contacts within 1.17 times their covalent radii and 0.7 Å of both atoms' shortest: none", "structure": {"cell_A": [[0.0, 8.732, 0.0], [-8.066, -4.366, 0.0], [0.0, 0.0, 43.2]], "symbols": "Be O Be O Be O Be O Be O Be O Be O Be O Be O Be O Be O Be O Be O Be O Be O Be O Be O Be O Be O Be O Be O Be O Be O Be O Be O Be O Be O Be O Be O Be O Be O Be O Be O Be O Be O Be O Be O Be O Be O Be O Be O Be O Be O Be O Be O Be O Be O Be O Be O Be O Be O Be O Be O Be O Be O Be O Be O Be O Be O Be O Be O Be O Be O Be O Be O Be O Be O Be O Be O Be O Be O Be O Be O Be O Be O Be O Be O Be O Be O Be O Be O Be O Be O Be O Ga Ga Ga Ga Ga Ga Ga Ga Ga Ga Ga Ga Ga Ga Ga Ga Ga Ga Ga Ga Ga Ga Ga Ga Ga Ga Ga Ga Ga Ga Ga Ga Ga Ga Ga Ga Ga Ga Ga Ga Ga Ga Ga Ga Ga Ga Ga Ga", "substrate_atoms": 168, "positions_from_the_learned_potential_A": [[-2.69, 4.23, 7.83], [-2.69, 2.74, 7.6], [-4.03, 2.2, 8.24], [-4.04, 0.54, 8.3], [-4.03, 4.35, 9.93], [-4.03, 2.72, 9.9], [-2.69, 2.19, 10.65], [-2.69, 0.54, 10.65], [-2.69, 4.37, 12.21], [-2.69, 2.72, 12.21], [-4.03, 2.18, 12.98], [-4.03, 0.53, 12.98], [-4.03, 4.37, 14.54], [-4.03, 2.72, 14.54], [-2.69, 2.18, 15.31], [-2.69, 0.53, 15.31], [-2.69, 4.37, 16.87], [-2.69, 2.72, 16.87], [-4.03, 2.18, 17.64], [-4.03, 0.53, 17.64], [-4.04, 4.37, 19.18], [-4.03, 2.72, 19.21], [-5.38, 2.17, 19.93], [-5.37, 0.54, 19.96], [-2.69, 4.38, 21.56], [-2.69, 2.74, 21.6], [-4.05, 2.1, 22.14], [-4.02, 0.55, 22.26], [-2.69, -0.14, 7.83], [-2.69, 7.11, 7.6], [-4.03, -2.17, 8.24], [-4.04, 4.9, 8.3], [-4.03, -0.02, 9.93], [-4.03, -1.64, 9.9], [-2.69, 6.56, 10.65], [-2.69, 4.9, 10.65], [-2.69, -0.0, 12.21], [-2.69, 7.08, 12.21], [-4.03, 6.55, 12.98], [-4.03, 4.9, 12.98], [-4.03, -0.0, 14.54], [-4.03, -1.65, 14.54], [-2.69, 6.55, 15.31], [-2.69, 4.9, 15.31], [-2.69, -0.0, 16.87], [-2.69, 7.08, 16.87], [-4.03, 6.55, 17.64], [-4.03, 4.9, 17.64], [-4.04, 0.01, 19.18], [-4.03, -1.65, 19.21], [-5.39, -2.2, 19.92], [-5.37, 4.91, 19.96], [-2.68, 0.01, 21.53], [-2.69, 7.11, 21.56], [-4.05, 6.49, 22.07], [-4.04, 4.95, 22.28], [-0.0, 4.23, 7.83], [-0.0, 2.74, 7.6], [-1.35, 2.2, 8.24], [-1.35, 0.54, 8.3], [-1.34, 4.35, 9.93], [-1.35, 2.72, 9.9], [-0.0, 2.19, 10.65], [-0.0, 0.54, 10.65], [-0.0, 4.37, 12.21], [-0.0, 2.72, 12.21], [-1.34, 2.18, 12.98], [-1.34, 0.53, 12.98], [-1.34, 4.37, 14.54], [-1.34, 2.72, 14.54], [-0.0, 2.18, 15.31], [-0.0, 0.53, 15.31], [-0.0, 4.37, 16.87], [-0.0, 2.72, 16.87], [-1.34, 2.18, 17.64], [-1.34, 0.53, 17.64], [-1.34, 4.37, 19.18], [-1.35, 2.72, 19.22], [-2.69, 2.17, 19.92], [-2.69, 0.54, 19.97], [-8.03, 0.02, 21.55], [-0.01, 2.74, 21.55], [-1.33, 2.11, 22.11], [-1.34, 0.56, 22.25], [-0.0, 8.59, 7.83], [-0.0, 7.11, 7.6], [-1.35, 6.56, 8.24], [-1.35, 4.9, 8.3], [-1.34, -0.02, 9.93], [-1.35, 7.09, 9.9], [-0.0, 6.56, 10.65], [-0.0, 4.9, 10.65], [-0.0, 8.73, 12.21], [-0.0, 7.08, 12.21], [-1.34, 6.55, 12.98], [-1.34, 4.9, 12.98], [-1.34, -0.0, 14.54], [-1.34, 7.08, 14.54], [-0.0, 6.55, 15.31], [-0.0, 4.9, 15.31], [-0.0, 8.73, 16.87], [-0.0, 7.08, 16.87], [-1.34, 6.55, 17.64], [-1.34, 4.9, 17.64], [-1.34, 0.01, 19.18], [-1.35, 7.09, 19.21], [-2.69, 6.53, 19.9], [-2.69, 4.9, 19.98], [-8.03, 4.39, 21.54], [-8.06, 2.74, 21.53], [-1.33, 6.49, 22.05], [-1.36, 4.96, 22.27], [-5.38, -0.14, 7.83], [-5.38, -1.62, 7.6], [-6.72, -2.17, 8.24], [-6.72, 4.9, 8.3], [-6.72, -0.02, 9.93], [-6.72, -1.64, 9.9], [-5.38, -2.17, 10.65], [-5.38, 4.9, 10.65], [-5.38, -0.0, 12.21], [-5.38, -1.65, 12.21], [-6.72, -2.18, 12.98], [-6.72, 4.9, 12.98], [-6.72, -0.0, 14.54], [-6.72, -1.65, 14.54], [-5.38, -2.18, 15.31], [-5.38, 4.9, 15.31], [-5.38, -0.0, 16.87], [-5.38, -1.65, 16.87], [-6.72, -2.18, 17.64], [-6.72, 4.9, 17.64], [-6.72, 0.01, 19.18], [-6.73, -1.64, 19.2], [-8.06, -2.2, 19.92], [-0.01, 0.54, 19.95], [-5.41, 0.02, 21.54], [-5.38, -1.63, 21.53], [-6.72, -2.27, 22.16], [-6.72, 4.94, 22.21], [-5.38, 4.23, 7.83], [-5.38, 2.74, 7.6], [-6.72, 2.2, 8.24], [-6.72, 0.54, 8.3], [-6.72, 4.35, 9.93], [-6.72, 2.72, 9.9], [-5.38, 2.19, 10.65], [-5.38, 0.54, 10.65], [-5.38, 4.37, 12.21], [-5.38, 2.72, 12.21], [-6.72, 2.18, 12.98], [-6.72, 0.53, 12.98], [-6.72, 4.37, 14.54], [-6.72, 2.72, 14.54], [-5.38, 2.18, 15.31], [-5.38, 0.53, 15.31], [-5.38, 4.37, 16.87], [-5.38, 2.72, 16.87], [-6.72, 2.18, 17.64], [-6.72, 0.53, 17.64], [-6.72, 4.37, 19.18], [-6.72, 2.72, 19.2], [-8.05, 2.17, 19.92], [-0.01, 4.91, 19.96], [-5.42, 4.39, 21.54], [-5.37, 2.73, 21.55], [-6.72, 2.09, 22.16], [-6.72, 0.57, 22.21], [-6.2, 1.64, 35.59], [-3.19, 5.8, 35.6], [-3.58, 1.68, 35.57], [-5.82, -2.98, 35.56], [-4.43, 4.94, 33.33], [-4.96, 2.5, 33.34], [-1.68, 5.14, 33.37], [-7.72, 2.3, 33.37], [-6.39, 1.64, 31.18], [-3.01, 5.81, 31.18], [-3.64, 1.81, 31.17], [-5.76, -3.1, 31.18], [-4.27, 4.91, 28.97], [-5.07, 2.55, 29.04], [-1.6, 5.06, 28.96], [-7.82, 2.4, 29.05], [-6.47, 1.67, 26.89], [-2.9, 5.76, 26.59], [-3.7, 1.85, 26.81], [-5.67, 5.55, 26.86], [-4.14, 4.8, 24.41], [-5.21, 2.57, 24.75], [-1.25, 4.89, 24.4], [-7.83, 2.58, 24.76], [-2.17, -0.54, 35.59], [-7.23, -0.75, 35.6], [-7.61, 3.87, 35.57], [-1.79, 3.57, 35.56], [-0.39, 2.76, 33.33], [-0.93, 0.32, 33.34], [-5.71, -1.41, 33.37], [-3.68, 0.11, 33.37], [-2.35, -0.54, 31.18], [-7.04, -0.74, 31.18], [-7.67, 3.99, 31.17], [-1.73, 3.45, 31.18], [-0.29, 2.72, 29.05], [-1.08, 0.35, 28.99], [-5.61, -1.52, 29.04], [-3.78, 0.21, 28.98], [-2.43, -0.5, 26.7], [-6.97, -0.78, 26.88], [-7.76, 4.09, 26.86], [-1.68, 3.37, 26.86], [-0.16, 2.63, 24.78], [-1.26, 0.38, 24.4], [-5.61, -1.68, 24.75], [-4.06, 0.31, 24.38]], "relaxed_positions_A": [[-2.69, 4.23, 7.83], [-2.69, 2.74, 7.6], [-4.03, 2.2, 8.24], [-4.04, 0.54, 8.3], [-4.03, 4.35, 9.93], [-4.03, 2.72, 9.9], [-2.69, 2.19, 10.65], [-2.69, 0.54, 10.65], [-2.69, 4.37, 12.21], [-2.69, 2.72, 12.21], [-4.03, 2.18, 12.98], [-4.03, 0.53, 12.98], [-4.03, 4.37, 14.54], [-4.03, 2.72, 14.54], [-2.69, 2.18, 15.31], [-2.69, 0.53, 15.31], [-2.69, 4.37, 16.87], [-2.69, 2.72, 16.87], [-4.03, 2.18, 17.64], [-4.03, 0.53, 17.64], [-4.04, 4.37, 19.2], [-4.03, 2.72, 19.2], [-5.38, 2.17, 19.95], [-5.37, 0.54, 19.95], [-2.7, 4.38, 21.59], [-2.69, 2.73, 21.59], [-4.05, 2.09, 22.16], [-4.02, 0.54, 22.24], [-2.69, -0.14, 7.83], [-2.69, 7.11, 7.6], [-4.03, -2.17, 8.24], [-4.04, 4.9, 8.3], [-4.03, -0.02, 9.93], [-4.03, -1.64, 9.9], [-2.69, 6.56, 10.65], [-2.69, 4.9, 10.65], [-2.69, -0.0, 12.21], [-2.69, 7.08, 12.21], [-4.03, 6.55, 12.98], [-4.03, 4.9, 12.98], [-4.03, -0.0, 14.54], [-4.03, -1.65, 14.54], [-2.69, 6.55, 15.31], [-2.69, 4.9, 15.31], [-2.69, -0.0, 16.87], [-2.69, 7.08, 16.87], [-4.03, 6.55, 17.64], [-4.03, 4.9, 17.64], [-4.04, 0.01, 19.2], [-4.03, -1.65, 19.2], [-5.39, -2.2, 19.94], [-5.37, 4.9, 19.95], [-2.68, 0.01, 21.56], [-2.69, 7.1, 21.56], [-4.05, 6.47, 22.1], [-4.04, 4.95, 22.27], [-0.0, 4.23, 7.83], [-0.0, 2.74, 7.6], [-1.35, 2.2, 8.24], [-1.35, 0.54, 8.3], [-1.34, 4.35, 9.93], [-1.35, 2.72, 9.9], [-0.0, 2.19, 10.65], [0.0, 0.54, 10.65], [0.0, 4.37, 12.21], [0.0, 2.72, 12.21], [-1.34, 2.18, 12.98], [-1.34, 0.53, 12.98], [-1.34, 4.37, 14.54], [-1.34, 2.72, 14.54], [0.0, 2.18, 15.31], [0.0, 0.53, 15.31], [0.0, 4.37, 16.87], [0.0, 2.72, 16.87], [-1.34, 2.18, 17.64], [-1.34, 0.53, 17.64], [-1.34, 4.37, 19.2], [-1.35, 2.72, 19.2], [-2.69, 2.18, 19.95], [-2.69, 0.54, 19.96], [-8.05, 0.02, 21.59], [-0.0, 2.73, 21.54], [-1.33, 2.1, 22.13], [-1.34, 0.56, 22.24], [-0.0, 8.59, 7.83], [-0.0, 7.11, 7.6], [-1.35, 6.56, 8.24], [-1.35, 4.9, 8.3], [-1.34, -0.02, 9.93], [-1.35, 7.09, 9.9], [-0.0, 6.56, 10.65], [0.0, 4.9, 10.65], [0.0, 8.73, 12.21], [0.0, 7.08, 12.21], [-1.34, 6.55, 12.98], [-1.34, 4.9, 12.98], [-1.34, -0.0, 14.54], [-1.34, 7.08, 14.54], [0.0, 6.55, 15.31], [0.0, 4.9, 15.31], [0.0, 8.73, 16.87], [0.0, 7.08, 16.87], [-1.34, 6.55, 17.64], [-1.34, 4.9, 17.64], [-1.34, 0.01, 19.2], [-1.35, 7.09, 19.2], [-2.69, 6.54, 19.94], [-2.69, 4.9, 19.98], [-8.04, 4.38, 21.57], [-8.06, 2.73, 21.53], [-1.32, 6.48, 22.09], [-1.36, 4.96, 22.26], [-5.38, -0.14, 7.83], [-5.38, -1.62, 7.6], [-6.72, -2.17, 8.24], [-6.72, 4.9, 8.3], [-6.72, -0.02, 9.93], [-6.72, -1.64, 9.9], [-5.38, -2.17, 10.65], [-5.38, 4.9, 10.65], [-5.38, -0.0, 12.21], [-5.38, -1.65, 12.21], [-6.72, -2.18, 12.98], [-6.72, 4.9, 12.98], [-6.72, -0.0, 14.54], [-6.72, -1.65, 14.54], [-5.38, -2.18, 15.31], [-5.38, 4.9, 15.31], [-5.38, -0.0, 16.87], [-5.38, -1.65, 16.87], [-6.72, -2.18, 17.64], [-6.72, 4.9, 17.64], [-6.72, 0.01, 19.2], [-6.72, -1.65, 19.19], [-8.06, -2.19, 19.95], [-0.0, 0.54, 19.95], [-5.4, 0.01, 21.57], [-5.38, -1.64, 21.53], [-6.72, -2.28, 22.19], [-6.72, 4.94, 22.21], [-5.38, 4.23, 7.83], [-5.38, 2.74, 7.6], [-6.72, 2.2, 8.24], [-6.72, 0.54, 8.3], [-6.72, 4.35, 9.93], [-6.72, 2.72, 9.9], [-5.38, 2.19, 10.65], [-5.38, 0.54, 10.65], [-5.38, 4.37, 12.21], [-5.38, 2.72, 12.21], [-6.72, 2.18, 12.98], [-6.72, 0.53, 12.98], [-6.72, 4.37, 14.54], [-6.72, 2.72, 14.54], [-5.38, 2.18, 15.31], [-5.38, 0.53, 15.31], [-5.38, 4.37, 16.87], [-5.38, 2.72, 16.87], [-6.72, 2.18, 17.64], [-6.72, 0.53, 17.64], [-6.72, 4.38, 19.2], [-6.72, 2.72, 19.19], [-8.06, 2.17, 19.94], [-0.01, 4.9, 19.96], [-5.4, 4.38, 21.58], [-5.37, 2.72, 21.54], [-6.71, 2.09, 22.19], [-6.72, 0.57, 22.21], [-6.21, 1.65, 35.67], [-3.2, 5.82, 35.67], [-3.58, 1.7, 35.65], [-5.82, -2.97, 35.64], [-4.43, 4.95, 33.41], [-4.97, 2.52, 33.42], [-1.68, 5.16, 33.45], [-7.72, 2.31, 33.45], [-6.39, 1.65, 31.26], [-3.01, 5.82, 31.26], [-3.64, 1.82, 31.25], [-5.77, -3.09, 31.25], [-4.32, 4.92, 29.04], [-5.07, 2.56, 29.12], [-1.6, 5.08, 29.04], [-7.81, 2.39, 29.1], [-6.47, 1.68, 26.92], [-2.9, 5.79, 26.72], [-3.73, 1.88, 26.9], [-5.71, 5.6, 26.93], [-4.22, 4.83, 24.58], [-5.23, 2.55, 24.76], [-1.31, 4.89, 24.54], [-7.87, 2.57, 24.78], [-2.18, -0.53, 35.67], [-7.23, -0.73, 35.67], [-7.62, 3.88, 35.65], [-1.79, 3.58, 35.64], [-0.4, 2.77, 33.41], [-0.93, 0.33, 33.42], [-5.71, -1.39, 33.45], [-3.69, 0.13, 33.45], [-2.36, -0.53, 31.26], [-7.04, -0.73, 31.26], [-7.67, 4.0, 31.25], [-1.73, 3.46, 31.25], [-0.3, 2.73, 29.13], [-1.05, 0.37, 29.08], [-5.64, -1.48, 29.12], [-3.8, 0.21, 29.06], [-2.45, -0.49, 26.84], [-6.98, -0.75, 26.91], [-7.74, 4.1, 26.91], [-1.67, 3.35, 26.94], [-0.17, 2.65, 24.78], [-1.24, 0.38, 24.55], [-5.6, -1.65, 24.76], [-4.01, 0.32, 24.49]], "largest_force_eV_per_A": 0.038}, "run_times": ["structure search with the learned potential PET-MAD and D3 (216 atoms): 605 s on 16 vCPUs (AMD EPYC).", "r²SCAN+rVV10 potentials and edges of a bulk crystal in our DFT code (4 atoms): 3 s on 16 vCPUs (AMD EPYC).", "HSE06 band edges of a bulk crystal in our DFT code (4 atoms): 4 s on 16 vCPUs (AMD EPYC).", "r²SCAN+rVV10 relaxation of a slab in our DFT code, 3 runs (48 to 216 atoms): 32 to 525 s each on 16 vCPUs (AMD EPYC, Intel Xeon).", "r²SCAN+rVV10 single point of a slab in our DFT code, 3 runs (48 to 216 atoms): 28 to 279 s each on 16 vCPUs (AMD EPYC, Intel Xeon)."]}